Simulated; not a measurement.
{"series": "Local modes of Bi_Ge–C_Ge in germanium, by charge", "what_changes": "the charge", "about": "These values are gathered from the members' own records, and the series may have further members that aren't given here. A pair of members is compared in the methods that have both. The methods disagree on it if two put it in opposite orders, each by more than any stated margin, and it's otherwise too close to tell if one is within that margin. Signs are counted likewise. A percentage is null where the mean size is within the margin. Agreement between methods doesn't show that they're right.", "quantities": [{"quantity": "the harmonic wavenumber of the highest local vibrational mode of the defect's light atoms and their neighbours, in cm⁻¹", "methods_and_checks": ["Plane-wave PAW DFT in VASP, by finite displacements, in cells of 64 to 224 sites. Each method relaxes the defect itself, on one fixed lattice. A mode counts as local only outside the host's phonon bands, so a defect with none may still vibrate faster than one whose mode lies in a gap between them. Another method's value is for the mode that is highest in r²SCAN, though it may not be that method's own highest. It's r²SCAN's value times their ratio, which may be from a smaller cell or fewer k-points. A small v is a vacancy. For modes of heavier atoms, r²SCAN passed a check against 45 measured lines in semiconductors, with none in an oxide. It found no mode for one. Its harmonic values of the rest were 2.0% off on average and 9% at worst, and its changes between defects in one host were 8% off, with the right sign in 269 of the 270 that were over 3%. HSE06 was about 2% off, and PBEsol and RPBE 3 to 4% too low."], "members": [{"member": "-1", "note": "In r²SCAN it lies 98% above the host's phonon bands. The light atom with the largest share is C (93%), which is nearest to Ge at 2.02 Å and Ge at 2.02 Å. Its form may be metastable in r²SCAN. It's sensitive to the cell's size.", "r²SCAN": 587.0, "RPBE": 564.0}, {"member": "0", "note": "In r²SCAN it lies 87% above the host's phonon bands. The light atom with the largest share is C (93%), which is nearest to Ge at 2.05 Å and Ge at 2.05 Å.", "r²SCAN": 554.0, "HSE06": 575.0, "PBEsol": 534.0, "RPBE": 545.0}, {"member": "+1", "note": "In r²SCAN it lies 78% above the host's phonon bands. The light atom with the largest share is C (94%), which is nearest to Ge at 2.09 Å and Ge at 2.09 Å.", "r²SCAN": 528.0, "HSE06": 550.0, "PBEsol": 528.0, "RPBE": 533.0}], "agreement": {"margin": 10.0, "all methods": {"on_each_member's_sign": {"agree": 3, "disagree": 0}, "on_each_pair's_order": {"agree": 2, "disagree": 0, "too_close_to_tell": 1}}, "RPBE against r²SCAN": {"on_each_member's_sign": {"agree": 3, "disagree": 0}, "on_each_pair's_order": {"agree": 3, "disagree": 0}, "mean_difference": -9.0, "mean_absolute_difference_as_percent_of_the_mean_size": 2.2, "mean_absolute_difference_in_changes_between_members_as_percent_of_their_mean_size": 47.5}, "HSE06 against r²SCAN": {"on_each_member's_sign": {"agree": 2, "disagree": 0}, "on_each_pair's_order": {"agree": 1, "disagree": 0}, "mean_difference": 21.5, "mean_absolute_difference_as_percent_of_the_mean_size": 4.0, "mean_absolute_difference_in_changes_between_members_as_percent_of_their_mean_size": 3.8}, "PBEsol against r²SCAN": {"on_each_member's_sign": {"agree": 2, "disagree": 0}, "on_each_pair's_order": {"agree": 0, "disagree": 0, "too_close_to_tell": 1}, "mean_difference": -10.0, "mean_absolute_difference_as_percent_of_the_mean_size": 1.8, "mean_absolute_difference_in_changes_between_members_as_percent_of_their_mean_size": 76.9}}}]}